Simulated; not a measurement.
{"property": "nucleation of a metal on a surface: a small cluster, flat against heaped", "metal": "Ni", "atoms": 5, "substrate": "hydroxylated α-Al₂O₃(0001), with 15.3 bridging OH per nm²", "series": ["Ni clusters on hydroxylated α-Al₂O₃(0001), with 15.3 bridging OH per nm², by the number of atoms", "Clusters of 5 atoms on hydroxylated α-Al₂O₃(0001), with 15.3 bridging OH per nm², by the metal", "Clusters of 5 Ni atoms, by the substrate"], "slab": "The slab was cut from the bulk crystal, with 4 Al–O₃–Al layers, of which the lowest is held. Each outer Al was replaced by three H. Its back is bare and relaxed. Its cell has 154 atoms.", "method": "Plane-wave PAW DFT, with a dipole correction, a 2×2 k-mesh and 0.03 eV of Gaussian smearing, from which the energies are extrapolated to none. r²SCAN+rVV10 (cutoff 570 eV) chose the structures. PBEsol (510 eV) and rev-vdW-DF2 (510 eV) relaxed those again wherever they give a value, with no wider search. All are on r²SCAN+rVV10's lattice. In the DFT code each final energy had a search for lower electronic states with collinear spins, which doesn't try every magnetic order. There is no spin–orbit, zero-point or thermal term, and no vibrations were calculated. The free atom is in each method's lowest state, which needn't be the real atom's.", "search": "The learned potentials PET-MAD-S v1.6.0 and PET-OMat-S v1.0.0 (with D3) and a third one relaxed 606 random, grown and altered starts, some of them as deep as the lone adatom, and any that split or came within 4.3 Å of its periodic image was dropped. r²SCAN+rVV10 at 450 eV on a 1×1 k-mesh shifted off Γ began to relax 29 of their low structures, and went on with 10, of which 5 had the full settings. A potential also chose some of the relaxations' steps, but every structure here ends on DFT's own forces (at most 0.06 eV/Å, or 0.08 in the other relaxed methods). PBEsol's values for the lone adatom are from another structure, which another search had chosen, and which is 0.14 eV lower in that method. rev-vdW-DF2's values for the lone adatom are from another structure, which another search had chosen, and which is 0.21 eV lower in that method. The lone adatom was relaxed from a structure that another search had found.", "definitions": "A cluster is heaped if an atom sits on top of others, or stands over 1.2 Å above one and clearly further from the slab, so an upright one counts. Any other is called flat, and can be tilted, puckered or even three-dimensional. Either may be a saddle. One under which a bond of the slab has parted counts apart, as reacted. Reactions, alloying and defects weren't searched for. But for their difference, the energies are of the lower of flat and heaped, and a positive binding is a gain.", "known_errors": "This method missed our own marks against measurements. In r²SCAN+rVV10, dimers' binding on metals had a median error of 47% (0.09 eV; always guessing the measured median gives 34%), too strong in 6 of 14, with the right sign in 10 of 11 changes over 0.1 eV. Lone atoms' binding, nearly all on metals, had a median error of 26% (0.53 eV; always guessing the measured median gives 15%), too strong in 21 of 26, with the right sign in 48 of 62 changes over 0.1 eV. Whether the flat cluster of six is the lower gave the observed wetting in 50 of 59 pairs, and wrongly said 'wets' in 9 and 'does not wet' in 0, while guessing that metals alone are wetted gets 50. No nitride, silica or passivated face was among these. A search of twice the effort from another seed, on 25 random pairs of this sort, ended over 0.1 eV lower for 8 of 129 structures and as much higher for 1 (by at most 1.2 eV, or 11% of that one's binding against free atoms). It found 6 forms that the first hadn't, and missed 3. With a denser mesh (and a metal one layer thicker) or a wider sheet, the binding per atom of 12 clusters of four against free atoms moved by at most 0.09 eV (2%). Heaped less flat moved by at most 0.11 eV (10% of its mean size), but for one case whose new search missed the lowest heap, by 2.0 eV.", "doubts": ["Some of these results are doubtful; see the notes after them."], "note": "Its flat form's atoms differ in height by 1.0 Å, so that form isn't a level layer.", "energies_eV": {"binding per atom, against lone adatoms": {"r²SCAN+rVV10": 1.39, "PBEsol": 1.66, "rev-vdW-DF2": 1.46}, "binding of the last atom, against a lone adatom": {"r²SCAN+rVV10": 2.02, "PBEsol": 2.15, "rev-vdW-DF2": 1.87}, "energy per atom over the bulk metal": {"r²SCAN+rVV10": 2.14, "PBEsol": 2.3, "rev-vdW-DF2": 2.1}, "binding per atom, against free atoms": {"r²SCAN+rVV10": 2.71, "PBEsol": 3.16, "rev-vdW-DF2": 2.77}, "binding against two clusters, of 3 and 2 atoms": {"r²SCAN+rVV10": 2.8, "PBEsol": 2.75, "rev-vdW-DF2": 2.48}}, "agreement_on_the_sign": {"binding per atom, against lone adatoms": "all 3 methods agree"}, "changes_of_form": ["In PBEsol the flat cluster became heaped.", "In rev-vdW-DF2 the flat cluster became heaped."], "structures_in_r²SCAN+rVV10": {"surface_cell_ang": [[12.58, 0.0], [-6.29, 10.89]], "flat": {"shape": "planar", "raised_atoms": 0, "distances_between_neighbours_ang": [2.22, 2.22, 2.28, 2.3, 2.33, 2.37, 2.4], "each_atom's_nearest_in_the_slab_ang": ["O 2.13, H 2.40", "O 2.13, H 2.43", "O 2.16", "O 2.12, H 2.34", "H 2.22"], "heights_over_the_clean_slab's_highest_atom_but_H_ang": [2.03, 2.08, 2.08, 2.06, 3.02], "largest_move_of_a_slab_atom_but_H_ang": 0.15, "bader_charge_e": 0.07, "atoms'_Hirshfeld_moments_muB": [1.0, 1.3, 1.2, 1.2, 1.0], "moment_of_the_cell_muB": 6.0, "highest_filled_and_lowest_empty_level_on_the_mesh_from_the_vacuum_eV": [-3.86, -3.14], "binding_within_the_cluster_lifted_off_and_frozen_eV": 10.12, "binding_of_that_frozen_cluster_to_the_slab_eV": 1.63, "distance_to_its_periodic_image_ang": 8.4, "atoms_from_its_middle_ang": ["Ni -0.20 0.77 -0.22", "Ni 1.31 -1.09 -0.17", "Ni -1.01 -1.29 -0.17", "Ni 2.07 1.16 -0.20", "Ni -2.16 0.45 0.76"], "nearest_slab_atoms_ang": ["O 2.65 1.41 -2.22", "O 1.59 -1.34 -2.26", "O -0.09 0.73 -2.35", "O -0.95 -1.74 -2.28", "H -2.74 0.30 -1.38", "H 3.12 0.56 -2.19", "H -1.01 1.05 -2.46", "H 2.47 -0.92 -2.30", "H -0.53 -2.62 -2.29", "H -1.68 2.75 -1.41", "H -3.34 -2.57 -1.37", "H 3.76 3.48 -1.42", "Al 1.12 1.83 -3.17", "O -2.85 0.23 -2.37", "H -1.37 -4.04 -1.84", "O 0.69 3.35 -2.31", "H 1.00 -4.19 -1.40", "Al -2.50 -1.33 -3.19"]}, "heaped": {"shape": "three-dimensional", "raised_atoms": 3, "distances_between_neighbours_ang": [2.24, 2.27, 2.27, 2.28, 2.28, 2.3, 2.33, 2.39, 2.39], "each_atom's_nearest_in_the_slab_ang": ["O 1.94", "H 2.70", "H 3.02", "O 1.99", "H 3.49"], "heights_over_the_clean_slab's_highest_atom_but_H_ang": [1.86, 3.27, 3.58, 1.91, 3.97], "largest_move_of_a_slab_atom_but_H_ang": 0.13, "bader_charge_e": -0.01, "atoms'_Hirshfeld_moments_muB": [0.9, 1.3, 1.2, 1.1, 1.2], "moment_of_the_cell_muB": 6.0, "highest_filled_and_lowest_empty_level_on_the_mesh_from_the_vacuum_eV": [-4.05, -3.14], "binding_within_the_cluster_lifted_off_and_frozen_eV": 10.76, "binding_of_that_frozen_cluster_to_the_slab_eV": 2.78, "distance_to_its_periodic_image_ang": 9.9, "atoms_from_its_middle_ang": ["Ni 0.04 -0.82 -1.06", "Ni -1.18 0.57 0.35", "Ni 1.16 0.16 0.66", "Ni 0.36 1.54 -1.00", "Ni -0.39 -1.45 1.05"], "nearest_slab_atoms_ang": ["O -0.27 -0.67 -2.97", "O 0.55 1.94 -2.94", "H -1.07 -0.11 -3.07", "H 1.29 2.58 -3.00", "H -1.87 1.61 -2.04", "H -1.00 -2.92 -2.05", "H -0.95 3.65 -2.06", "H 2.48 0.08 -2.05", "O 1.34 -2.71 -2.94", "H -2.63 -0.63 -2.49", "H 2.10 -2.11 -2.90", "O -2.03 1.41 -2.99", "O 2.43 -0.09 -3.00", "Al 0.95 0.38 -3.89", "O -1.18 -3.16 -2.97"]}}, "lone_adatom": {"binding_against_the_free_atom_eV": {"r²SCAN+rVV10": 1.32, "PBEsol": 1.49, "rev-vdW-DF2": 1.31}, "in_r²SCAN+rVV10": {"each_atom's_nearest_in_the_slab_ang": ["H 2.01, O 2.07, O 2.12"], "heights_over_the_clean_slab's_highest_atom_but_H_ang": [1.65], "largest_move_of_a_slab_atom_but_H_ang": 0.16, "bader_charge_e": 0.04, "atoms'_Hirshfeld_moments_muB": [1.8], "moment_of_the_cell_muB": 2.0, "highest_filled_and_lowest_empty_level_on_the_mesh_from_the_vacuum_eV": [-3.5, -1.85]}}, "free_atom's_unpaired_electrons": {"r²SCAN+rVV10": 2.0, "PBEsol": 2.0, "rev-vdW-DF2": 2.0, "HSE06+D3(BJ)": 2.0}, "bulk_metal_cohesive_energy_eV": {"r²SCAN+rVV10": 4.85, "PBEsol": 5.46, "rev-vdW-DF2": 4.88}, "clean_slab_in_r²SCAN+rVV10": {"band_edges_from_the_vacuum_on_a_3x3_mesh_through_Gamma_eV": [-5.57, -0.57]}, "other_runs": "Those of the lone adatom, the clean slab and the other references are in this pair's record of two atoms, and each smaller cluster's in its own.", "notes_on_the_results": {"doubts": ["Under the lone adatom, a slab atom over 4.5 Å away moved by 1.6 Å, so its energy may include a change of the surface itself.", "Under the flat cluster of 4, a slab atom over 4.5 Å away moved by 0.9 Å, so its energy may include a change of the surface itself.", "Under the flat cluster, a slab atom over 4.5 Å away moved by 0.9 Å, so its energy may include a change of the surface itself.", "The lone adatom is only metastable. A separate search found one that stretches or opens a bond of the surface, and is more strongly bound by 1.22 eV in r²SCAN+rVV10 (48% of its binding), 0.75 eV in PBEsol (34% of its binding) and 0.66 eV in rev-vdW-DF2 (34% of its binding).", "With 5 Ni, a flat structure that was about 1.0 eV lower on the rough settings didn't keep that form as it was relaxed further. So the flat one that is left lies high, and the energies that would rest on it are left out.", "The program questioned the state or energy of the heaped cluster of 4 in HSE06+D3(BJ) (dispersion_reference_change) and the free atom in rev-vdW-DF2 (unconfirmed_state)."]}, "run_times": ["relaxations with a learned potential, and not DFT, 5 runs (159 atoms): 1 to 26 s each on one shared H100.", "search for a cluster's structures on the learned potential PET-MAD-S v1.6.0 (159 atoms): 841 s on 8 vCPUs (Intel Xeon).", "search for a cluster's structures on the learned potential PET-OMat-S v1.0.0 (159 atoms): 1,923 s on 8 vCPUs (Intel Xeon).", "r²SCAN+rVV10 points of a first look at a cluster, in the DFT code, 7 runs (159 atoms): 128 to 456 s each on 8 vCPUs (AMD EPYC, AMD EPYC 9755, Intel Xeon).", "r²SCAN+rVV10 points of a first look at a cluster (first steps chosen on PET-OMat-S v1.0.0, corrected to them), in the DFT code, 10 runs (159 atoms): 158 to 656 s each on 8 vCPUs (AMD EPYC, AMD EPYC 9755, Intel Xeon).", "r²SCAN+rVV10 points of a first look at a cluster (first steps chosen on PET-MAD-S v1.6.0, corrected to them), in the DFT code, 4 runs (159 atoms): 149 to 371 s each on 8 vCPUs (AMD EPYC, AMD EPYC 9755).", "r²SCAN+rVV10 points that relax a cluster, in the DFT code, 5 runs (159 atoms): 290 to 2,138 s each on 8 vCPUs (AMD EPYC, AMD EPYC 9755, Intel Xeon).", "r²SCAN+rVV10 points that relax a cluster (first steps chosen on PET-MAD-S v1.6.0, corrected to them), in the DFT code (159 atoms): 386 s on 8 vCPUs (AMD EPYC).", "r²SCAN+rVV10 points that relax a cluster, with the search for lower states, in the DFT code (159 atoms): 4,445 s on 16 vCPUs (Intel Xeon).", "r²SCAN+rVV10 points that relax a cluster, with the search for lower states (first steps chosen on PET-MAD-S v1.6.0, corrected to them), in the DFT code (159 atoms): 1,249 s on 16 vCPUs (AMD EPYC).", "r²SCAN+rVV10 points that relax a cluster (first steps chosen on PET-OMat-S v1.0.0, corrected to them), in the DFT code, 3 runs (159 atoms): 488 to 1,855 s each on 8 vCPUs (AMD EPYC 9755, Intel Xeon).", "r²SCAN+rVV10 points that relax a cluster, with the search for lower states (first steps chosen on PET-OMat-S v1.0.0, corrected to them), in the DFT code, 3 runs (159 atoms): 1,952 to 9,168 s each on 16 vCPUs (AMD EPYC, Intel Xeon, Intel Xeon Platinum 8488C).", "search for a cluster's structures at the lone adatom's depth, on the learned potential PET-MAD-S v1.6.0 (159 atoms): 542 s on 16 vCPUs (AMD EPYC).", "search for a cluster's structures at the lone adatom's depth, on the learned potential PET-OMat-S v1.0.0 (159 atoms): 497 s on 16 vCPUs (AMD EPYC).", "r²SCAN+rVV10 points of a first look at a cluster (first steps chosen on PET-MAD-S v1.6.0, corrected to them), in the DFT code, 4 runs (159 atoms): 23 to 36 s each on one H100.", "r²SCAN+rVV10 points of a first look at a cluster (first steps chosen on PET-OMat-S v1.0.0, corrected to them), in the DFT code, 4 runs (159 atoms): 22 to 28 s each on one H100.", "r²SCAN+rVV10 points that relax a cluster (first steps chosen on PET-OMat-S v1.0.0, corrected to them), in the DFT code (159 atoms): 57 s on one H100.", "PBEsol points that relax a cluster, with the search for lower states (first steps chosen on PET-OMat-S v1.0.0, corrected to them), in the DFT code (159 atoms): 1,254 s on 16 vCPUs (Intel Xeon 6975P-C).", "PBEsol points that relax a cluster, with the search for lower states, in the DFT code (159 atoms): 1,107 s on 16 vCPUs (Intel Xeon 6975P-C).", "rev-vdW-DF2 points that relax a cluster, with the search for lower states (first steps chosen on PET-OMat-S v1.0.0, corrected to them), in the DFT code (159 atoms): 1,695 s on 16 vCPUs (Intel Xeon 6975P-C).", "rev-vdW-DF2 points that relax a cluster, with the search for lower states, in the DFT code (159 atoms): 1,659 s on 16 vCPUs (AMD EPYC 9755).", "r²SCAN+rVV10 single points of a cluster lifted off its slab, with the search for lower states, in the DFT code, 2 runs (5 atoms): 468 to 867 s each on 8 vCPUs (AMD EPYC 9755).", "PBEsol points that relax a cluster, with the search for lower states (first steps chosen on PET-MAD-S v1.6.0, corrected to them), in the DFT code (159 atoms): 1,746 s on 16 vCPUs (Intel Xeon).", "rev-vdW-DF2 points that relax a cluster, with the search for lower states (first steps chosen on PET-MAD-S v1.6.0, corrected to them), in the DFT code (159 atoms): 1,612 s on 16 vCPUs (Intel Xeon 6975P-C)."]}